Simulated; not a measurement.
{"formula": "LaMgNiGe2", "space_group": "P4/nmm", "property": "orbital make-up of the electronic states", "method": {"name": "r²SCAN, with Löwdin's projections of the states", "program": "our DFT code", "known_error": "In our tests on 61 crystals, our DFT code and VASP agreed within 0.05 eV on a centre and 1 point on a share nine times in ten, but another choice of orbitals often changes a share by 10 to 60% of itself, and typically moves a centre by 0.1 eV, or by 0.3 for an early metal's d and 0.7 for a metal's p."}, "notes": ["Our DFT code projects the states on free atoms' orbitals, made orthogonal by Löwdin's method, and our own script averages over energy, so counts and shares are approximate.", "A shell's centre is the mean energy of the middle 80% of its filled states, over all its element's atoms, and its marks are the means around their 10% and 90% points. Its count includes its share of the bonds, so a formally empty shell has one too.", "Energies are from the Fermi level, and states are counted down to −12 eV, or −17 for La 5d, Ge 4s and Ge 4p. A shell may have gaps between its marks, so its centre is a mean and needn't be a level. Weight in a distant band can pull a mark far out, and the centre too.", "Densities of states are of both spins, and are converged to about 5%, except beside narrow peaks and in dips. Those at the Fermi level are averaged over about 0.1 eV, so beside a steep edge they take in its tail.", "The rest of the states lies in shells that aren't named, such as most elements' outer s, or in no orbital, as between the atoms. Most metals' empty p shells aren't projected on, so their neighbours' counts and shares take in part of that weight.", "The d shell of La is wide enough to take in part of the neighbours' states, so its weight in the filled states and at the Fermi level can be too high.", "The f shell of La is empty in the free atom, so its count is mixed in from other states, and its weight in the filled states and at the Fermi level depends much on the projection."], "values": {"filled_shells": {"La 5d": {"electrons_per_atom": 2.3, "centre_eV": -2.69, "lower_mark_eV": -8.1, "upper_mark_eV": -0.5}, "La 4f": {"electrons_per_atom": 0.2, "centre_eV": -1.68, "lower_mark_eV": -5.1, "upper_mark_eV": -0.3}, "Ni 3d": {"electrons_per_atom": 8.9, "centre_eV": -2.07, "lower_mark_eV": -3.4, "upper_mark_eV": -1.0}, "Ge 4s": {"electrons_per_atom": 1.5, "centre_eV": -8.59, "lower_mark_eV": -10.1, "upper_mark_eV": -4.7}, "Ge 4p": {"electrons_per_atom": 3.2, "centre_eV": -2.68, "lower_mark_eV": -5.2, "upper_mark_eV": -0.8}}, "states_at_the_fermi_level_per_eV_per_atom": 0.34, "mean_states_per_eV_per_atom_in_ranges_from_the_fermi_level": {"−1.5 to 0 eV": 0.65, "−0.3 to 0 eV": 0.39, "0 to 0.3 eV": 0.33, "0 to 1.5 eV": 0.37}, "shares_at_the_fermi_level_percent": {"Ni 3d": 33, "Ge 4p": 32, "La 5d": 20, "Ge 4s": 4, "La 4f": 4, "the rest": 7}, "states_at_the_fermi_level_per_eV_per_atom_of_its_element": {"La 5d": 0.34, "La 4f": 0.067, "Ni 3d": 0.56, "Ge 4s": 0.035, "Ge 4p": 0.27}}, "structure": {"origin_choice": 2, "cell": {"a": 4.318, "c": 10.513}, "sites": [["La", "2c", 0.25, 0.25, 0.2787], ["Mg", "2a", 0.75, 0.25, 0], ["Ni", "2c", 0.25, 0.25, 0.6062], ["Ge", "2b", 0.75, 0.25, 0.5], ["Ge", "2c", 0.25, 0.25, 0.8345]], "relaxed_in": "r²SCAN", "starting_structure": "a guess, made by putting other elements into another crystal's structure, and relaxing or resizing it with learned potentials"}, "ground_state": {"method": "r²SCAN", "program": "our DFT code", "energy_above_hull_meV_per_atom": 0, "magnetic_order": "none"}, "notes_on_the_results": {"notes": ["Within 1.5 eV of the Fermi level the density of states, per eV and atom and averaged over about 0.1 eV, is highest (1.37) at the lower end of that range. Within 1.5 eV of the Fermi level it is lowest (0.19) at +0.50 eV."]}, "run_times": {"this_property": ["Our DFT code, r²SCAN single point with density of states (10 atoms, 256 k-points, 1,575-point k-mesh for the density of states): 22 s on 16 vCPUs (AMD EPYC)."]}}